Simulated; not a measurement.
{"property": "cleavage with guests", "host": "RuAl", "host_structure": "B2", "plane": "(1 1 0)", "guest": "Zr on Ru sites", "coverage": "1.99 per nm², which is 1 in 4 of the plane's own cells", "series": ["The cleavage of B2 RuAl on (1 1 0), with guests on Ru sites, 1 in 4 cells", "The cleavage of B2 RuAl on (1 1 0), with Zr on Ru sites"], "definition": "The guests lie in an ordered sheet at the cut. The work of separation is the energy to part the crystal at a cut, per unit area, and so is the sum of the two new faces' energies. The rigid one moves the two sides apart with no atom relaxed, and the traction is its slope with the opening. The relaxed work's change for each guest is the guest's energy on the new face less that in the crystal, which is the segregation energy in Rice and Wang's theory of embrittlement. A negative one weakens the crystal. The number of guests is fixed, as in a fast fracture, and every cell is neutral. The relaxed work takes them from their lowest form in the crystal to their lowest on a face, and the rigid one parts the crystal as it has relaxed around them. The rigid values are those of one cut. The cut one layer further along, or one that leaves the guests on the other half, can be weaker. Other defects of the same atoms in the crystal, such as an interstitial guest beside a vacancy, weren't searched, and may be lower. The z axis is the plane's normal, so a slab's upper face is (1 1 0).", "method": "r²SCAN in VASP 6.6.1 (a patched build), on 56 sites that are 14.8 Å thick, in a cell of 7.30 × 7.30 Å at 71°, with about 12.5 Å of vacuum once they're apart. The learned potential PET-MAD ranked the plane's cuts, of which r²SCAN's lowest was taken, and searched the clean faces for a reconstruction in this cell. It then relaxed the guest from the faces' outermost Ru sites, and from each sort of Ru site in the crystal, in 22 relaxations. r²SCAN relaxed the lowest forms, and every value and structure here is DFT's. In the crystal the plane's lattice and the cell's lean were held, and its height relaxed on the coarser mesh, so the traction at no opening isn't quite zero. Moments were tried with the guest in the crystal. In the guest's relaxations, the host's own atoms were given moments only on a face whose clean form has some. Proposed forms in which a layer peels off were left out, since in a metastable crystal they begin another phase. So were clean faces on which the search's heat or hard shakes had put an atom on another element's site, or sunk one metal below another, which takes diffusion. The slab's middle, with 8 of its atoms, was held as in the crystal. The rest was relaxed on 12 k-points, and the energy is on 32 k-points, with Methfessel–Paxton smearing of 0.2 eV and, where its faces differ, a dipole correction. A relaxation had that only if the slab has a gap and its two vacuum levels differ by over 1 eV. The closed cell has the same points in the plane, and its cut was opened by lengthening its third vector, with fewer points along that as it opens, which can move the curve's tail by up to 3% of the work. All values are from plane waves to 600 eV and the PAW datasets Ru_sv_GW, Al and Zr_sv_GW. Stresses were corrected for the basis's Pulay stress. Moments, parallel on each face, were tried on any d elements among the atoms that lose bonds. A magnetic state is given if it's over 4 meV lower, so where moments are just setting in, a traction can be too high by a few per cent of the peak. PBEsol, RPBE and r²SCAN+rVV10 repeated the key energies, and the traction at r²SCAN's peak, as single points on its structures, strained to their own lattices, but for r²SCAN+rVV10, which is on r²SCAN's. The other functionals had the starting moments of r²SCAN's magnetic states, and tried no others. Bader's charges are from critic2. Neighbours are listed out to 3.15 Å, or to 1.22 times the nearest one's distance if that is more, and gaps are those on the k-mesh. There is no spin–orbit coupling, zero-point motion or temperature.", "known_errors": "Values of this sort haven't been checked against measurements. In a few tests, a finer k-mesh, a thicker slab or single points in a second code, our DFT code, moved a guest's change in the relaxed work by about 0.01 eV, or under 1% of its cell's work. A harder search of 9 random cases moved none by over 0.01 eV. Those forms are included, but a face, or a guest on a site, may have a lower one too. The changes in the rigid work and the traction depend far more on the guest's form, and on how it lies to the cut: with N in AlN, two equally low forms give the first as 0.0 and −1.0 eV. ", "doubts": ["Some of these results are doubtful; see the notes after them."], "change_in_the_relaxed_work_eV_per_guest": {"r2SCAN": -0.87, "PBEsol": -1.0, "RPBE": -0.8, "r2SCAN+rVV10": -0.93}, "agreement_on_that_change": "The methods agree on the sign. They span 0.2 eV, or 22% of their mean size.", "change_in_the_relaxed_work_percent": {"r2SCAN": -5.7, "PBEsol": -6.3, "RPBE": -6.0, "r2SCAN+rVV10": -5.4}, "change_in_the_rigid_work_eV_per_guest": {"r2SCAN": -0.42, "PBEsol": -0.45, "RPBE": -0.36, "r2SCAN+rVV10": -0.46}, "change_in_the_peak_traction_percent": {"r2SCAN": -6.6, "PBEsol": -5.2, "RPBE": -5.2, "r2SCAN+rVV10": -6.4}, "agreement_on_the_traction's_change": "The methods agree on the sign. They span 1.4 percentage points, or 24% of their mean size.", "relaxed_work_of_separation_J_per_m2": {"with_guests": {"r2SCAN": 4.59, "PBEsol": 4.74, "RPBE": 3.87, "r2SCAN+rVV10": 5.14}, "clean": {"r2SCAN": 4.87, "PBEsol": 5.06, "RPBE": 4.12, "r2SCAN+rVV10": 5.44}}, "peak_traction_GPa": {"with_guests": {"r2SCAN": 33.0, "PBEsol": 33.1, "RPBE": 28.5, "r2SCAN+rVV10": 34.3}, "clean": {"r2SCAN": 35.3, "PBEsol": 34.9, "RPBE": 30.1, "r2SCAN+rVV10": 36.6}}, "cut": {"bonds_broken_in_the_cell": "16 Ru–Al of 2.58 Å, 8 Ru–Ru of 2.98 Å, 8 Al–Al of 2.98 Å", "outermost_atoms": "4 Ru + 4 Al on both faces", "gap_between_its_atomic_planes_ang": 2.11}, "perfect_crystal_r2SCAN": {"space_group": "Pm-3m (221)", "conventional_cell_to_which_the_indices_refer": {"a_ang": 2.981}, "atoms": [{"element": "Ru", "neighbours_ang": "8 Al at 2.582, 6 Ru at 2.981", "bader_charge_e": -2.05}, {"element": "Al", "neighbours_ang": "8 Ru at 2.582, 6 Al at 2.981", "bader_charge_e": 2.05}]}, "guest_in_the_crystal_r2SCAN": {"distance_from_the_cut's_middle_ang": 1.07, "neighbours_ang": "2 Ru at 2.763, 4 Al at 2.815, 4 Al at 2.831, 4 Ru at 2.867", "bader_charge_e": 1.29, "expansion_along_the_normal_ang": 0.13, "starts_on_the_coarser_mesh": [{"start": "one of the search's", "ended": "as the one given"}], "structure": {"cell_ang": [[5.962, -4.216, 0.0], [5.962, 4.216, 0.0], [0.0, -2.108, 14.884]], "atoms_ang": ["Ru 0.000 2.022 0.964", "Al -1.595 -0.002 1.276", "Ru 0.000 4.213 3.192", "Al -1.480 2.096 3.174", "Ru 0.000 6.321 5.309", "Al -1.463 4.218 5.353", "Ru 0.000 8.434 7.449", "Al -1.480 6.325 7.415", "Ru 0.000 10.542 9.566", "Al -1.478 8.422 9.579", "Ru 0.000 12.733 11.794", "Al -1.487 10.540 11.678", "Al -1.612 12.447 13.823", "Ru 2.980 2.107 1.082", "Al 1.595 -0.002 1.276", "Ru 2.933 4.215 3.276", "Al 1.480 2.096 3.174", "Ru 2.983 6.323 5.311", "Al 1.463 4.218 5.353", "Ru 2.983 8.432 7.447", "Al 1.480 6.325 7.415", "Ru 2.933 10.540 9.482", "Al 1.478 8.422 9.579", "Ru 2.980 12.648 11.675", "Al 1.487 10.540 11.678", "Ru 2.763 14.755 13.821", "Al 1.612 12.447 13.823", "Ru 5.962 2.190 0.970", "Al 4.475 0.000 1.079", "Ru 5.962 4.215 3.236", "Al 4.484 2.117 3.179", "Ru 5.962 6.327 5.297", "Al 4.482 4.214 5.343", "Ru 5.962 8.428 7.461", "Al 4.499 6.322 7.405", "Ru 5.962 10.540 9.522", "Al 4.482 8.444 9.584", "Ru 5.962 12.565 11.787", "Al 4.367 10.541 11.482", "Ru 5.962 14.755 13.821", "Al 4.350 12.847 13.818", "Ru 8.944 2.107 1.082", "Al 7.449 0.000 1.079", "Ru 8.990 4.215 3.276", "Al 7.439 2.117 3.179", "Ru 8.941 6.323 5.311", "Al 7.442 4.214 5.343", "Ru 8.941 8.432 7.447", "Al 7.424 6.322 7.405", "Ru 8.990 10.540 9.482", "Al 7.442 8.444 9.584", "Ru 8.944 12.648 11.675", "Al 7.557 10.541 11.482", "Ru 9.161 14.755 13.821", "Al 7.574 12.847 13.818", "Zr 0.000 14.755 13.821"]}}, "guest_on_a_face_r2SCAN": {"face": "upper", "height_over_the_host's_outermost_atom_ang": 0.07, "neighbours_ang": "2 Ru at 2.720, 6 Al at 2.858, 2 Ru at 2.857", "bader_charge_e": 1.27, "moment_muB": 0.0, "work_function_eV": {"upper_face": 4.45, "lower_face": 4.79}, "moment_muB_per_cell": 1.76, "starts_on_the_coarser_mesh": [{"start": "one of the search's", "ended": "as the one given"}], "structure": {"cell_ang": [[5.962, -4.216, 0.0], [5.962, 4.216, 0.0], [0.0, 0.0, 25.1]], "atoms_ang": ["Ru 0.000 2.108 6.252", "Al -1.489 0.003 6.289", "Ru 0.000 4.216 8.369", "Al -1.489 2.108 8.355", "Ru 0.000 6.323 10.466", "Al -1.488 4.218 10.468", "Ru 0.000 8.431 12.574", "Al -1.490 6.323 12.574", "Ru 0.000 10.539 14.696", "Al -1.471 8.423 14.712", "Ru 0.000 12.755 16.984", "Al -1.465 10.539 16.807", "Al -1.640 12.413 18.936", "Ru 2.987 2.108 6.260", "Al 1.490 0.003 6.289", "Ru 2.981 4.216 8.371", "Al 1.490 2.108 8.355", "Ru 2.984 6.323 10.459", "Al 1.489 4.218 10.468", "Ru 2.981 8.431 12.574", "Al 1.491 6.323 12.574", "Ru 2.943 10.539 14.658", "Al 1.472 8.423 14.712", "Ru 2.981 12.647 16.793", "Al 1.466 10.539 16.807", "Ru 2.717 14.755 18.892", "Al 1.641 12.413 18.936", "Ru 5.962 2.108 6.261", "Al 4.473 -0.003 6.289", "Ru 5.962 4.215 8.369", "Al 4.475 2.108 8.365", "Ru 5.962 6.323 10.454", "Al 4.474 4.213 10.468", "Ru 5.962 8.431 12.574", "Al 4.472 6.323 12.574", "Ru 5.962 10.539 14.667", "Al 4.491 8.439 14.712", "Ru 5.962 12.539 16.984", "Al 4.406 10.539 16.632", "Ru 5.962 14.755 18.958", "Al 4.322 12.880 18.936", "Ru 8.937 2.108 6.260", "Al 7.452 -0.003 6.289", "Ru 8.943 4.216 8.371", "Al 7.449 2.108 8.365", "Ru 8.940 6.323 10.459", "Al 7.451 4.213 10.468", "Ru 8.943 8.431 12.574", "Al 7.453 6.323 12.574", "Ru 8.982 10.539 14.658", "Al 7.434 8.439 14.712", "Ru 8.943 12.647 16.793", "Al 7.519 10.539 16.632", "Ru 9.207 14.755 18.892", "Al 7.603 12.880 18.936", "Zr 0.000 14.755 19.025"]}}, "clean_slab_r2SCAN": {"work_function_eV": 4.8, "moment_muB_per_cell": 2.61, "largest_move_from_the_crystal's_sites_ang": 0.04}, "rigid_opening_with_guests_r2SCAN": {"columns": ["opening_ang", "energy_J_per_m2", "traction_GPa", "largest_moment_muB"], "rows": ["0 | 0.0 | -0.04 | –", "0.25 | 0.361 | 25.3 | –", "0.45 | 0.949 | 32.2 | 0.25", "0.56 | 1.308 | 33.0 | 0.35", "0.65 | 1.603 | 32.6 | 0.4", "0.9 | 2.37 | 28.4 | 0.49", "1.4 | 3.489 | 16.8 | 0.51", "2.2 | 4.338 | 6.07 | 0.47", "apart | 4.742 | – | 0.49"]}, "rigid_opening_clean_r2SCAN": {"columns": ["opening_ang", "energy_J_per_m2", "traction_GPa", "largest_moment_muB"], "rows": ["0 | 0.0 | 0.04 | –", "0.25 | 0.389 | 27.1 | –", "0.45 | 1.019 | 34.6 | –", "0.53 | 1.299 | 35.3 | –", "0.65 | 1.712 | 34.2 | 0.27", "0.9 | 2.511 | 29.4 | 0.34", "1.4 | 3.653 | 16.9 | 0.35", "2.2 | 4.492 | 5.88 | 0.33", "apart | 4.876 | – | 0.32"]}, "notes_on_the_results": {"doubts": ["From either of two starts, a single point for PBEsol's value kept under half the moments of the state that it repeats, so it may be another magnetic state's.", "From either of two starts, a single point for RPBE's value kept under half the moments of the state that it repeats, so it may be another magnetic state's.", "r²SCAN gave the host's atoms at the faces moments of up to 0.49 μB, though the crystal isn't a magnet. It tends to overstate metals' magnetism."]}, "run_times": ["r²SCAN relaxation of the crystal, in VASP (2 atoms): 242 s on 16 vCPUs (AMD EPYC).", "a search of cuts and their faces on the learned potential PET-MAD (14 atoms): 96 s on 16 vCPUs (AMD EPYC).", "r²SCAN relaxation of a slab, in VASP, 2 runs (14 atoms): 678 to 755 s each on 16 vCPUs (AMD EPYC, Intel Xeon).", "r²SCAN relaxation of a slab, from a shake, in VASP (14 atoms): 1,520 s on 16 vCPUs (AMD EPYC).", "a search of faces in a wider cell on the learned potential PET-MAD (56 atoms): 302 s on 16 vCPUs (AMD EPYC).", "r²SCAN relaxation of a slab, in VASP, 3 runs (56 atoms): 3,225 to 11,736 s each on 32 vCPUs (AMD EPYC, Intel Xeon).", "r²SCAN relaxation of a slab, from a shake, in VASP (56 atoms): 13,866 s on 32 vCPUs (AMD EPYC).", "a search of a guest's sites on the learned potential PET-MAD (56 atoms): 122 s on 16 vCPUs (Intel Xeon).", "r²SCAN single point of the closed cell, in VASP, 3 runs (56 atoms): 1,090 to 2,026 s each on 32 vCPUs (AMD EPYC).", "r²SCAN single point of a slab, in VASP, 6 runs (56 atoms): 4,129 to 20,264 s each on 32 vCPUs (AMD EPYC, Intel Xeon).", "r²SCAN single point of a partly opened cut, in VASP, 14 runs (56 atoms): 1,571 to 9,439 s each on 32 vCPUs (AMD EPYC, Intel Xeon).", "PBEsol relaxation of the crystal, in VASP (2 atoms): 28 s on 16 vCPUs (AMD EPYC).", "PBEsol single point of the closed cell, in VASP, 2 runs (56 atoms): 920 to 1,062 s each on 32 vCPUs (AMD EPYC, Intel Xeon).", "PBEsol single point of a slab, in VASP, 8 runs (56 atoms): 2,849 to 7,522 s each on 32 vCPUs (AMD EPYC, Intel Xeon).", "PBEsol single point of a partly opened cut, in VASP, 3 runs (56 atoms): 1,486 to 4,944 s each on 32 vCPUs (AMD EPYC).", "RPBE relaxation of the crystal, in VASP (2 atoms): 31 s on 16 vCPUs (AMD EPYC).", "RPBE single point of the closed cell, in VASP, 2 runs (56 atoms): 760 to 1,252 s each on 32 vCPUs (AMD EPYC, Intel Xeon).", "RPBE single point of a slab, in VASP, 8 runs (56 atoms): 4,161 to 9,096 s each on 32 vCPUs (AMD EPYC, Intel Xeon).", "RPBE single point of a partly opened cut, in VASP, 3 runs (56 atoms): 1,496 to 6,273 s each on 32 vCPUs (AMD EPYC, Intel Xeon).", "r²SCAN+rVV10 single point of the closed cell, in VASP, 2 runs (56 atoms): 1,405 to 1,974 s each on 32 vCPUs (AMD EPYC, Intel Xeon).", "r²SCAN+rVV10 single point of a slab, in VASP, 6 runs (56 atoms): 3,779 to 11,965 s each on 32 vCPUs (AMD EPYC, Intel Xeon).", "r²SCAN+rVV10 single point of a partly opened cut, in VASP, 2 runs (56 atoms): 1,692 to 3,783 s each on 32 vCPUs (Intel Xeon).", "r²SCAN relaxation of the crystal with its guest, in VASP (56 atoms): 3,843 s on 32 vCPUs (AMD EPYC).", "r²SCAN trial of moments, in VASP (56 atoms): 2,400 s on 32 vCPUs (Intel Xeon)."]}